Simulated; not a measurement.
{"series": "Ordered monolayers: R = undecyl; bare Cu(111); 5.21 molecules per nm²", "what_changes": "the head", "about": "These values are gathered from the members' own records, and the series may have further members that aren't given here. A pair of members is compared in the methods that have both. The methods disagree on it if two put it in opposite orders, each by more than any stated margin, and it's otherwise too close to tell if one is within that margin. Signs are counted likewise. A percentage is null where the mean size is within the margin. Agreement between methods doesn't show that they're right.", "quantities": [{"quantity": "the energy of the equation, per molecule, in eV", "methods_and_checks": ["Plane-wave PAW DFT in VASP 6.6.1, at 0 K with no vibrations. rev-vdW-DF2 relaxed the structures, and r²SCAN+rVV10, optB88-vdW and BEEF-vdW are single points on those. These calculations missed our marks against measured monolayers, as their changes of work function are off by 69 to 87%, mostly too negative, and their energies are unchecked. A second, harder search of 55 random layers found a packing over 0.1 eV lower for 3 of them, by up to 0.3 eV (16%). It moved their changes of work function, which depend strongly on the packing, by about 0.14 eV (12%) on average, and by up to 1.6 eV."], "members": [{"member": "R–COOH → RCOO* + ½ H₂", "rev-vdW-DF2": -1.46, "r²SCAN+rVV10": -1.7, "optB88-vdW": -1.96, "BEEF-vdW": -1.01}, {"member": "R–PO(OH)₂ → RPO₃H* + ½ H₂", "rev-vdW-DF2": -2.15, "r²SCAN+rVV10": -2.49, "optB88-vdW": -2.67, "BEEF-vdW": -1.31}, {"member": "R–SH → RS* + ½ H₂", "rev-vdW-DF2": -1.97, "r²SCAN+rVV10": -2.23, "optB88-vdW": -2.33, "BEEF-vdW": -1.23}], "agreement": {"margin": 0.1, "all methods": {"on_each_member's_sign": {"agree": 3, "disagree": 0}, "on_each_pair's_order": {"agree": 2, "disagree": 0, "too_close_to_tell": 1}}, "r²SCAN+rVV10 against rev-vdW-DF2": {"on_each_member's_sign": {"agree": 3, "disagree": 0}, "on_each_pair's_order": {"agree": 3, "disagree": 0}, "mean_difference": -0.28, "mean_absolute_difference_as_percent_of_the_mean_size": 15.1, "mean_absolute_difference_in_changes_between_members_as_percent_of_their_mean_size": 14.5}, "optB88-vdW against rev-vdW-DF2": {"on_each_member's_sign": {"agree": 3, "disagree": 0}, "on_each_pair's_order": {"agree": 3, "disagree": 0}, "mean_difference": -0.46, "mean_absolute_difference_as_percent_of_the_mean_size": 24.7, "mean_absolute_difference_in_changes_between_members_as_percent_of_their_mean_size": 23.2}, "BEEF-vdW against rev-vdW-DF2": {"on_each_member's_sign": {"agree": 3, "disagree": 0}, "on_each_pair's_order": {"agree": 2, "disagree": 0, "too_close_to_tell": 1}, "mean_difference": 0.677, "mean_absolute_difference_as_percent_of_the_mean_size": 36.4, "mean_absolute_difference_in_changes_between_members_as_percent_of_their_mean_size": 56.5}}}, {"quantity": "the change of work function, in eV", "methods_and_checks": ["Plane-wave PAW DFT in VASP 6.6.1, at 0 K with no vibrations. rev-vdW-DF2 relaxed the structures, and r²SCAN+rVV10, optB88-vdW and BEEF-vdW are single points on those. These calculations missed our marks against measured monolayers, as their changes of work function are off by 69 to 87%, mostly too negative, and their energies are unchecked. A second, harder search of 55 random layers found a packing over 0.1 eV lower for 3 of them, by up to 0.3 eV (16%). It moved their changes of work function, which depend strongly on the packing, by about 0.14 eV (12%) on average, and by up to 1.6 eV."], "members": [{"member": "R–COOH → RCOO* + ½ H₂", "rev-vdW-DF2": -1.02, "r²SCAN+rVV10": -1.07, "optB88-vdW": -0.96, "BEEF-vdW": -0.83}, {"member": "R–PO(OH)₂ → RPO₃H* + ½ H₂", "rev-vdW-DF2": -1.08, "r²SCAN+rVV10": -1.12, "optB88-vdW": -1.05, "BEEF-vdW": -0.91}, {"member": "R–SH → RS* + ½ H₂", "rev-vdW-DF2": -1.46, "r²SCAN+rVV10": -1.5, "optB88-vdW": -1.41, "BEEF-vdW": -1.29}], "agreement": {"margin": 0.3, "all methods": {"on_each_member's_sign": {"agree": 3, "disagree": 0}, "on_each_pair's_order": {"agree": 2, "disagree": 0, "too_close_to_tell": 1}}, "r²SCAN+rVV10 against rev-vdW-DF2": {"on_each_member's_sign": {"agree": 3, "disagree": 0}, "on_each_pair's_order": {"agree": 2, "disagree": 0, "too_close_to_tell": 1}, "mean_difference": -0.0433, "mean_absolute_difference_as_percent_of_the_mean_size": 3.7, "mean_absolute_difference_in_changes_between_members_as_percent_of_their_mean_size": null}, "optB88-vdW against rev-vdW-DF2": {"on_each_member's_sign": {"agree": 3, "disagree": 0}, "on_each_pair's_order": {"agree": 2, "disagree": 0, "too_close_to_tell": 1}, "mean_difference": 0.0467, "mean_absolute_difference_as_percent_of_the_mean_size": 3.9, "mean_absolute_difference_in_changes_between_members_as_percent_of_their_mean_size": null}, "BEEF-vdW against rev-vdW-DF2": {"on_each_member's_sign": {"agree": 3, "disagree": 0}, "on_each_pair's_order": {"agree": 2, "disagree": 0, "too_close_to_tell": 1}, "mean_difference": 0.177, "mean_absolute_difference_as_percent_of_the_mean_size": 14.9, "mean_absolute_difference_in_changes_between_members_as_percent_of_their_mean_size": null}}}]}